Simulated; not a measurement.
{"property": "local vibrational modes of a defect", "host": "wurtzite ZnO", "formula": "ZnO", "defect": "a vacancy of Zn paired with an interstitial H", "symbol": "v_Zn–H_i", "charge": "-1", "space_group_of_the_host": "P6_3mc", "series": ["Local modes of an interstitial H paired with another defect, in wurtzite ZnO", "Local modes of v_Zn–H_i in wurtzite ZnO, by charge", "Local modes of v_Zn–H_i(-1) across hosts"], "method": "Every value is calculated by DFT, and not measured, in the plane-wave PAW program VASP 6.6.1, and is in the meta-GGA r²SCAN unless it's under another method's name. The cell has 72 sites, on the lattice of r²SCAN in our DFT code, with one mean-value k-point, a cutoff of 500 eV and the PAW files H_GW, O_GW_new and Zn_GW. Its charge has a uniform background, and its forces no correction for that. Each run began with a rough one in PBEsol, from neutral atoms, whose mismatch in charge can set off a BRMIX warning there. The form and spin that it starts from were the lowest at this charge in HSE06, in a search of many sites, shapes and spins in our DFT code, on an earlier build, in which this charge is stable for some Fermi levels. That leaves out states whose carrier spreads into the host's bands. Such a search misses a lower form in about 4% of cases. r²SCAN relaxed that start, and moved the light atom (H#1) by ±0.02 Å along three axes. The other force constants began as the perfect supercell's in r²SCAN, with guessed springs for new bonds. Those that a local mode needs were then calculated, by further moves along it, until at least 95% of it lay along calculated moves. That analysis is by our own code. To compare methods, the screened hybrid HSE06 and the GGAs PBEsol and RPBE were each set to relax the defect in that cell, and to move it there along the highest of those modes, up to three (only the highest of a degenerate set), allowing for a small change in their shape. All keep that one lattice. Each method's own would change its values. A stretch's anharmonic levels solve Schrödinger's equation on r²SCAN's curve along that mode alone. That leaves out its coupling to bends, rotation and the neighbours' own motion, which matters most for H between two atoms or in a strong hydrogen bond. There is no dispersion term, spin–orbit coupling, temperature or zero-point expansion of the lattice.", "lab_check": "For modes of H, r²SCAN passed a check against 43 measured lines, mostly stretches, in Si, Ge, III–V and II–VI compounds and oxides. Taking the anharmonic fundamental where one is given, it was 3.3% off on average and 12% at worst, and its changes between defects in one host were 15% off, with the right sign in all 61 that were over 3%. Ten of those stretches have only a harmonic value, which was 5% too high on average. With the same anharmonic shifts, HSE06 was about 4% off (mostly too high), PBEsol 6% (mostly too low) and RPBE 3%. Over both H and heavier atoms, 45 isotope shifts were 4.6% off. Most of the measured lines were read in abstracts, reviews and tables, and no mode in a gap of the host's bands was among them.", "known_error": "In 95 defects in oxides, nitrides and other crystals with wide gaps, a cell of about twice this size changed local modes by 0.5% on average and 2.6% at most, but for one that relaxed otherwise. A 2×2×2 k-mesh changed those of about 120 defects by 0.2% on average and 3% at most. Harder PAW files at 950 eV changed 115 defects' modes by 0.5% on average and 7% at most. Moving every atom changed three defects' by at most 0.2%. A mode near a band's edge can count as local in one cell and not in another, and one can be missed if it's weakly localised, above all in a gap, or if it lies mostly on a displaced neighbour. Under 1,000 cm⁻¹ HSE06's values, which come from its forces, are now and then rough. ", "definitions": "A local mode here lies outside the perfect crystal's phonon bands (over 1% above their top, or in a gap and 2.5% clear of them), and has at least 30% of its kinetic energy on the light atoms and their neighbours. The defect's other atoms may have modes of their own, which are given apart, and only where they were calculated and lie over 2% above the bands. The point group is that of the atoms within about 3 Å of the defect, to 0.05 Å. Modes that it makes degenerate are given as one, at their mean, since the cell's shape and its k-points can split them, and can lower the point group too. Wavenumbers are harmonic unless they're called anharmonic, and are for each element's commonest isotope. Whether a mode shows in infrared absorption or Raman scattering isn't calculated. A light atom's force constants and own wavenumbers are with every other atom held, along its three principal axes, and aren't lines of a spectrum. Its quartiles are those of the wavenumbers among which its kinetic energy along that axis is shared once all atoms move. Inside the host's bands these are rough, since they rest mostly on the perfect crystal's force constants, and are no sharp lines. A small v is a vacancy.", "notes": ["The partly guessed force constants suggest a further mode above the host's bands, on the defect's other atoms. It wasn't calculated, and may be false."], "structure_in_r²SCAN": {"shape": "One H lies between the sites, with 1 O at 0.98 Å. A 4-fold site of Zn is empty, 0.93 Å from the H.", "point_group": "Cs", "atoms_Å": {"H#1": "0.000 0.000 0.000", "O#2": "-0.802 -0.465 -0.324", "O#3": "0.729 0.407 2.370", "Zn#4": "-0.798 -0.457 -2.376"}, "largest_force_left_eV/Å": 0.006}, "electrons_in_r²SCAN": {"net_spin_μB": 0, "least_gap_within_one_spin_at_the_k_point_eV": 2.22, "energies_of_other_net_spins_above_it_unrelaxed_eV": {"2 μB": 2.24}}, "top_of_the_host's_phonon_bands_in_r²SCAN": "584 cm⁻¹, from the force constants of a perfect cell of 140 sites. Those lack the long-range field of the longest longitudinal optical waves, which may lie higher, or in a gap. Without that field a gap among the optical bands can also close, and a mode in it then isn't listed.", "local_modes": [{"r²SCAN_wavenumber_cm⁻¹": 3481, "degeneracy": 1, "lies": "496% above the host's phonon bands", "motion": "It mainly stretches O#2–H#1.", "shares_of_its_kinetic_energy": {"H#1": 0.94, "O#2": 0.06}, "moves_for_a_longest_of_1": {"H#1": "0.82 0.47 0.33", "O#2": "-0.05 -0.03 -0.02"}, "changes_of_bonds_with_those_moves": {"H#1–O#2": 1.06}, "direction_of_H#1's_move": "71° from the c axis", "isotopes_in_r²SCAN": [{"change": "D in place of H at H#1", "wavenumber_cm⁻¹": 2535, "shift_cm⁻¹": -946.3, "ratio_of_H's_to_D's": 1.373}, {"change": "¹⁸O in place of ¹⁶O at O#2", "wavenumber_cm⁻¹": 3470, "shift_cm⁻¹": -11.5}], "anharmonic_in_r²SCAN": {"fundamental_cm⁻¹": 3290, "change_from_the_harmonic_%": -5.5, "first_overtone_cm⁻¹": 6379, "fundamental_with_D_cm⁻¹": 2435, "ratio_of_H's_to_D's": 1.351, "change_in_O#2–H#1_in_Å_and_energy_in_eV": ["-0.257 2.854", "-0.129 0.485", "0.000 0.000", "0.129 0.259", "0.257 0.782", "0.386 1.341", "0.515 1.834"]}, "by_method_cm⁻¹": {"r²SCAN": 3481, "HSE06": 3581, "PBEsol": 3332, "RPBE": 3358}, "methods'_range_as_%_of_their_mean": 7.2}, {"r²SCAN_wavenumber_cm⁻¹": 877, "degeneracy": 1, "lies": "50% above the host's phonon bands", "motion": "H#1 moves across its bond to O#2: a bend, or wag.", "shares_of_its_kinetic_energy": {"H#1": 0.92, "O#2": 0.07}, "moves_for_a_longest_of_1": {"H#1": "-0.23 -0.26 0.94", "O#2": "0.02 0.02 -0.06"}, "direction_of_H#1's_move": "20° from the c axis", "isotopes_in_r²SCAN": [{"change": "D in place of H at H#1", "wavenumber_cm⁻¹": 654, "shift_cm⁻¹": -222.8, "ratio_of_H's_to_D's": 1.341}, {"change": "¹⁸O in place of ¹⁶O at O#2", "wavenumber_cm⁻¹": 874, "shift_cm⁻¹": -3.1}], "by_method_cm⁻¹": {"r²SCAN": 877, "HSE06": 895, "PBEsol": 847, "RPBE": 862}, "methods'_range_as_%_of_their_mean": 5.4}, {"r²SCAN_wavenumber_cm⁻¹": 875, "degeneracy": 1, "lies": "50% above the host's phonon bands", "motion": "H#1 moves across its bond to O#2: a bend, or wag.", "shares_of_its_kinetic_energy": {"H#1": 0.91, "O#2": 0.07}, "moves_for_a_longest_of_1": {"H#1": "-0.53 0.84 0.10", "O#2": "0.04 -0.06 -0.01"}, "direction_of_H#1's_move": "84° from the c axis", "isotopes_in_r²SCAN": [{"change": "D in place of H at H#1", "wavenumber_cm⁻¹": 655, "shift_cm⁻¹": -219.5, "ratio_of_H's_to_D's": 1.335}, {"change": "¹⁸O in place of ¹⁶O at O#2", "wavenumber_cm⁻¹": 871, "shift_cm⁻¹": -3.4}], "by_method_cm⁻¹": {"r²SCAN": 875, "HSE06": 898, "PBEsol": 858, "RPBE": 874}, "methods'_range_as_%_of_their_mean": 4.5}, {"r²SCAN_wavenumber_cm⁻¹": 364, "degeneracy": 1, "lies": "in the gap between the host's phonon bands, from 269 to 379 cm⁻¹", "motion": "It's mostly a motion of other atoms, with under a tenth of its kinetic energy on H#1.", "shares_of_its_kinetic_energy": {"O#2": 0.5, "H#1": 0.03, "Zn#4": 0.02}, "moves_for_a_longest_of_1": {"H#1": "-0.55 -0.25 0.79", "O#2": "-0.55 -0.26 0.79", "Zn#4": "0.01 0.01 -0.11"}, "isotopes_in_r²SCAN": [{"change": "D in place of H at H#1", "wavenumber_cm⁻¹": 357, "shift_cm⁻¹": -7.3, "ratio_of_H's_to_D's": 1.02}, {"change": "¹⁸O in place of ¹⁶O at O#2", "wavenumber_cm⁻¹": 351, "shift_cm⁻¹": -12.7}]}, {"r²SCAN_wavenumber_cm⁻¹": 340, "degeneracy": 1, "lies": "in the gap between the host's phonon bands, from 269 to 379 cm⁻¹", "motion": "It's mostly a motion of other atoms, with under a tenth of its kinetic energy on H#1.", "shares_of_its_kinetic_energy": {"O#2": 0.5, "Zn#4": 0.06, "H#1": 0.03, "O#3": 0.02}, "moves_for_a_longest_of_1": {"H#1": "-0.70 -0.39 -0.58", "O#2": "-0.71 -0.41 -0.57", "O#3": "-0.03 -0.01 -0.21", "Zn#4": "0.06 0.03 0.16"}, "isotopes_in_r²SCAN": [{"change": "D in place of H at H#1", "wavenumber_cm⁻¹": 334, "shift_cm⁻¹": -5.7, "ratio_of_H's_to_D's": 1.017}, {"change": "¹⁸O in place of ¹⁶O at O#2", "wavenumber_cm⁻¹": 329, "shift_cm⁻¹": -11.5}]}], "light_atoms_in_r²SCAN": [{"atom": "H#1", "neighbours_Å": {"O#2": 0.982}, "nearest_N_O_or_F_that_it_faces": "O#3, at 2.51 Å from it and 3.22 Å from O#2, with an angle of 129° at the H", "principal_axes": [{"axis": "-0.82 -0.47 -0.33", "force_constant_eV/Å²": 42.3, "own_wavenumber_cm⁻¹": 3377, "quartiles_cm⁻¹": [3480, 3480, 3480]}, {"axis": "-0.26 -0.21 0.94", "force_constant_eV/Å²": 2.66, "own_wavenumber_cm⁻¹": 847, "quartiles_cm⁻¹": [880, 880, 880]}, {"axis": "-0.51 0.86 0.05", "force_constant_eV/Å²": 2.63, "own_wavenumber_cm⁻¹": 843, "quartiles_cm⁻¹": [870, 870, 870]}], "harmonic_zero_point_energy_saved_by_D_meV": 89}], "bonds_by_method_Å": {"H#1–O#2": {"r²SCAN": 0.982, "HSE06": 0.977, "PBEsol": 0.996, "RPBE": 0.991}, "H#1···O#3": {"r²SCAN": 2.513, "HSE06": 2.555, "PBEsol": 2.488, "RPBE": 2.31}}, "host_crystal": {"primitive_cell_Å": ["3.2354 0.0000 0.0000", "-1.6177 2.8020 0.0000", "0.0000 0.0000 5.2115"], "supercell_matrices": {"72 sites": [[-1, -3, -1], [1, 3, -1], [3, 0, -1]]}}, "run_times": ["r²SCAN relaxation, force constants and local modes, in VASP, in the small cell (72 atoms): 5,817 s on 16 vCPUs (AMD EPYC).", "HSE06 relaxation and displacements, in VASP, in the small cell (72 atoms): 2,098 s on 32 vCPUs (AMD EPYC).", "PBEsol relaxation and displacements, in VASP, in the small cell (72 atoms): 478 s on 16 vCPUs (AMD EPYC).", "RPBE relaxation and displacements, in VASP, in the small cell (72 atoms): 664 s on 16 vCPUs (Intel Xeon).", "r²SCAN single point at another spin, in VASP, in the small cell (72 atoms): 325 s on 16 vCPUs (AMD EPYC)."]}